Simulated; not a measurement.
{"reaction": "WO2ClI + HI → WO2I2 + HCl", "what": "Protolysis in the gas: the I of HI takes the place of Cl on W, and that leaves with its H.", "about": "One reaction of two uncharged molecules in the gas. The first is a precursor for atomic layer or chemical vapour deposition, a fragment of one or the product of its earlier exchanges, and the other a co-reactant, etchant, by-product or radical that it may meet. Such reactions run where doses overlap, and are only analogues of those on a surface. The reaction was listed by rule, so the same pair may react faster in another way, and its molecules may never have been made. Each is taken as a monomer, though some, such as BH3 and many of Al's, dimerise. Formulas show which atoms are joined, and no multiple bonds.", "method": {"program": "PySCF 2.15.1, in Gaussian basis sets with density fitting. Elements beyond Kr have scalar-relativistic core potentials, and lighter ones no relativity.", "search": "The learned potential OrbMol-v2 searched each molecule's shapes, conformers and spins. It sought the path from random guesses with the bonds half made, and by drawing the free molecules together, and followed each saddle down on both sides. Isomers of one complex are taken to interconvert freely.", "structures": "The lowest few forms of each molecule and the lowest path's saddles were relaxed in ωB97X-D3(BJ), in def2-TZVP with def2-SVP on C and H. So were that path's intermediates, and the reactants' complex and the deepest one where the potential binds them by over 34 kJ/mol, in one whole spin. That functional also gave the harmonic vibrations (by finite differences), the dipoles, the Mayer bond orders and the Hirshfeld charges, whose free atoms are spherical, spin-restricted Hartree–Fock ones.", "energies": "Single points on those structures in def2-TZVPD, with no counterpoise correction. ωB97M-V is the main method, and each molecule has the spin that is lowest in it. Open shells are unrestricted, and so is a singlet saddle, pair's complex or molecule with a partly filled d shell, where ωB97X-D3(BJ) finds that lower. Those states were tested for stability only in that functional, from which the others start. The d⁰ molecules of Cr, Ru and Os were tested too, unless a doubt says otherwise, but are taken as open shells only where all four functionals prefer that by 8 kJ/mol or more, since exact exchange favours it. Other singlet molecules are restricted and untested. r²SCAN has no exact exchange, and usually puts barriers too low. Spin–orbit coupling is left out, but for the levels of free O, OH and halogen atoms, which are from separate first-order PBE0 runs in our DFT code.", "CCSD(T)": "On restricted Hartree–Fock orbitals with a frozen core, in def2-TZVPP, plus MP2's change on going to def2-QZVPP. It isn't extrapolated to a complete basis. Transition metals' outer s and p shells, and the d shells of Ga to Br and In to I, are correlated in these valence bases with no counterpoise correction, which overbinds their saddles and complexes (by up to 26 kJ/mol, or 39%, in a few tests in MP2).", "thermal_terms": "Ideal gases at 1 bar, of rigid rotors with unscaled harmonic vibrations, each in one conformer. The entropy of modes under about 100 cm⁻¹ is damped by Grimme's formula. All the methods share these terms.", "rates": "Transition-state theory from the free reactants over each saddle, with Eckart's tunnelling. That is in series with their meeting, as hard spheres 5 Å across, and with the products' parting, by detailed balance with such a meeting (or for a single product, with its falling apart at kT/h). They're forward rates, in the limit of high pressure, with any complex in a steady state. An error of 10 kJ/mol changes one eightfold at 300 °C. The shared entropies' error can be tenfold too, and isn't in the spread."}, "known_errors": ["Against measurements on small molecules, ωB97M-V missed three of our five marks. Its reaction enthalpies are off by 7 kJ/mol on average (8%) in 27 cases with no transition metal, which passed, and by 20 (24%) in 14 with one, which missed. Its 16 rates of abstraction are off threefold on average, which passed. Its 12 other rates are off twentyfold, and their changes between like cases by 106%, which missed. The worst are its only two of transition metals: Ti(NMe2)4 with NH3 is ten million times too slow, for no known reason, and Fe(CO)4 with H2, which changes spin, 20,000 times too fast. Its 20 activation energies are off by 7 kJ/mol (42%), which missed. In that order CCSD(T), which lacks that Ti case, is off by 6%, 16%, elevenfold, eightfold and 21%. Four more cases have no calculated rate. Nearly all the rates are of silanes and germanes, and none is of Mo, W, Ru, Rh or Ir, nor of an exchange between centres, a silylation, an addition to an oxo or a transfer of O.", "In 47 random cases with a rate, most of them small, a separate search from other random starts gave one over ten times higher in 1 (2%), by 300,000 times, and over ten times lower in 2.", "DFT refines only the potential's lowest saddle for a stage, unless that fails. "], "molecules": {"WO2ClI": {"spin": "singlet", "reacting_bonds": ["W–Cl 2.25 Å, order 1.09"], "charges_e": ["W +0.70"], "dipole_D": 2.25, "symmetry_number": 1}, "HI": {"spin": "singlet", "reacting_bonds": ["H–I 1.61 Å, order 0.99"], "dipole_D": 0.51, "symmetry_number": 1}, "WO2I2": {"spin": "singlet", "reacting_bonds": ["W–I 2.58 Å, order 1.13"], "charges_e": ["W +0.63"], "dipole_D": 2.46, "symmetry_number": 2}, "HCl": {"spin": "singlet", "reacting_bonds": ["H–Cl 1.28 Å, order 0.99"], "dipole_D": 1.26, "symmetry_number": 1}}, "reaction_enthalpy_at_298_K_kJ_mol": {"ωB97M-V": 6.9, "PBE0-D3(BJ)": 1.4, "r²SCAN-D4": 6.0, "CCSD(T)": -1.5, "range": "8.4 kJ/mol, of values near zero", "signs": "too near zero to tell"}, "of_which_zero_point_kJ_mol": 1.9, "reaction_entropy_at_298_K_J_mol_K": -8.7, "ωB97M-V_reaction_free_energy_at_1_bar_kJ_mol": {"100 °C": 10.3, "200 °C": 11.4, "300 °C": 12.4, "400 °C": 13.6}, "paths": [{"whole_spin": "singlet", "tries": 192, "path": "The lowest found. A lower one may exist.", "stages": [{"saddle_between": "the reactants' complex and the products' complex, by descents in DFT", "imaginary_mode_cm-1": "640i", "enthalpy_over_the_free_reactants_at_298_K_kJ_mol": {"ωB97M-V": 66.4, "PBE0-D3(BJ)": 47.3, "r²SCAN-D4": 49.0, "CCSD(T)": 54.4, "range": "19.1 kJ/mol, 35% of their mean size", "signs": "agree"}, "of_which_zero_point_kJ_mol": -2.2, "entropy_at_298_K_J_mol_K": -152.0, "parting": ["W–Cl 2.49 Å, order 0.64", "H–I 1.77 Å, order 0.64"], "forming": ["W–I 2.83 Å, order 0.56", "H–Cl 1.70 Å, order 0.30"], "charge_on_the_first_reactants_atoms_e": -0.17, "structure_Å": "W 0.00 0.00 0.00; Cl -1.71 0.61 -1.71; I -1.69 1.07 1.69; O 1.40 0.89 0.32; O 0.21 -1.54 0.66; I 1.05 -0.87 -2.48; H -0.53 -0.12 -2.69"}]}], "rates": {"°C": [100, 200, 300, 400], "log10_rate_constant_cm3_per_molecule_and_s": {"ωB97M-V": [-23.6, -21.5, -20.1, -19.1], "PBE0-D3(BJ)": [-20.9, -19.4, -18.4, -17.6], "r²SCAN-D4": [-21.1, -19.6, -18.5, -17.8], "CCSD(T)": [-21.9, -20.2, -19.0, -18.2], "range": [2.7, 2.1, 1.7, 1.5]}, "ωB97M-V_log10_chance_per_collision": [-13.9, -11.9, -10.6, -9.6], "ωB97M-V_limited_at_300_°C_by": "a saddle", "ωB97M-V_tunnelling_factor_at_the_highest_saddle": [1.3, 1.2, 1.1, 1.1]}, "doubts": ["Some of these results are doubtful; see the notes after them."], "notes_on_the_results": {"doubts": ["WO2ClI didn't converge in PW6B95-D3(BJ)."]}, "run_times": ["search over shapes, conformers and spins, with the learned potential OrbMol-v2, 4 runs (2 to 5 atoms): 7 to 16 s each on 4 vCPUs (AMD EPYC, Intel Xeon).", "ωB97X-D3(BJ) relaxations and vibrations, and single points in four functionals, in PySCF, 2 runs (5 atoms): 222 to 353 s each on 8 vCPUs (AMD EPYC).", "ωB97X-D3(BJ) relaxations and vibrations, and single points in four functionals, in PySCF, 2 runs (2 atoms): 8 to 11 s each on 4 vCPUs (AMD EPYC).", "search for a reaction's path, with the learned potential OrbMol-v2, 2 runs (7 atoms): 69 to 393 s each on 16 vCPUs (AMD EPYC, Intel Xeon).", "ωB97X-D3(BJ) saddle search and vibrations, and single points in four functionals, in PySCF (7 atoms): 1,375 s on 8 vCPUs (AMD EPYC).", "CCSD(T) in a triple-zeta basis, and MP2 in that and a quadruple-zeta one, in PySCF (7 atoms): 1,619 s on 16 vCPUs (AMD EPYC).", "CCSD(T) in a triple-zeta basis, and MP2 in that and a quadruple-zeta one, in PySCF, 2 runs (5 atoms): 352 to 778 s each on 8 vCPUs (AMD EPYC).", "CCSD(T) in a triple-zeta basis, and MP2 in that and a quadruple-zeta one, in PySCF, 2 runs (2 atoms): 4 to 5 s each on 4 vCPUs (AMD EPYC)."]}